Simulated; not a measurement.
{"formula": "Hf2Mn7", "space_group": "C2/m", "property": "plasma frequency and Fermi velocity", "method": {"name": "r²SCAN", "program": "The DFT code and BoltzTraP2 26.3.1", "known_error": "In our tests on 28 metals, its plasma frequencies missed the measured ones by 13% in the median and were mostly too high, most of all in the magnets Fe and FeSn, at 1.7 and 2.6 times the measured."}, "notes": ["BoltzTraP2 interpolated the bands from 413 irreducible k-points. The sums over the Fermi surface are at 300 K, without spin–orbit coupling. The plasma frequency is Drude's, unscreened. All electrons are taken to have one mean free path λ, which isn't calculated. Correlations that make electrons heavier are left out.", "These are the figures of the magnetic order that is given, and can change much with that order.", "The remaining notes are on the crystal's structure and ground state.", "r²SCAN can give a metal moments that are too large, or that the real one lacks, and can choose the wrong order.", "r²SCAN's large moments on Mn made several metals' volumes over 5% too large in our tests."], "caution": "The crystal's structure or ground state is in some doubt; see the notes after the results.", "structure": {"cell": {"a": 5.08, "b": 8.474, "c": 6.505, "beta": 103.86}, "sites": [["Hf", "4i", 0.425, 0, 0.7485], ["Mn", "2a", 0, 0, 0], ["Mn", "4e", 0.25, 0.25, 0], ["Mn", "8j", 0.1155, 0.1631, 0.35]], "relaxed_in": "r²SCAN", "starting_structure": "a guess, made by putting other elements into another crystal's structure, and relaxing or resizing it with learned potentials"}, "values": {"plasma_frequency_eV": 1.65, "rms_fermi_velocity_1e5_m_per_s": 1.33, "resistivity_times_mean_free_path_1e-16_ohm_m2": 27.3, "lowest_plasma_frequency_eV": 1.29, "highest_plasma_frequency_eV": 1.94, "resistivity_times_mean_free_path_along_best_axis_1e-16_ohm_m2": 19.7, "resistivity_times_mean_free_path_along_worst_axis_1e-16_ohm_m2": 40.6, "spin_polarisation_of_current_percent": 30}, "ground_state": {"method": "r²SCAN", "program": "dft", "energy_above_hull_meV_per_atom": 58, "magnetic_order": "ferrimagnetic", "kind_of_order_is_decided_in_this_method": false}, "notes_on_the_results": {"notes": ["The plasma frequency is 1.94 eV along b, 1.67 at 11° from a and 1.29 at 11° from the normal to the ab plane, with a root mean square of 1.65.", "The resistivity times λ is 19.7 × 10⁻¹⁶ Ω m² along b, 28.9 at 18° from a and 40.6 at 18° from the normal to the ab plane, with a harmonic mean of 27.3.", "The mean plasma frequency is 1.33 eV for the majority spin and 0.98 eV for the minority spin, which add in squares. In these sums the two spins have 0.32 and 0.58 states per eV and atom, with root-mean-square velocities of 1.79 and 0.98 × 10⁵ m/s. With one relaxation time, the current's spin polarisation is 30%, in favour of the majority spin.", "The remaining notes are on the crystal's structure and ground state.", "Another structure of this formula, one built by analogy with a form of Hf₂Co₇, in space group Fmm2, lies 48 meV per atom below the crystal.", "The magnetic order is undecided, since the lowest states are too close to rank with confidence.", "In its magnetic order, a distortion shifts atoms by up to 0.06 Å, which is averaged out in the structure that is given."]}, "run_times": {"this_property": ["r²SCAN single point with band energies, 3 runs (9 atoms, 640 k-points, spin-polarised): from 85 s (bands at 320 k-points) to 2.3 min (bands at 172 k-points) on 16 vCPUs, summing to 5.9 min.", "BoltzTraP2, band interpolation and Boltzmann transport, 2 runs (9 atoms): 5 s (13 bands, 172 irreducible k-points) and 6 s (12 bands, 413 irreducible k-points) on 4 vCPUs (AMD EPYC).", "Together these used 95 vCPU-minutes."]}}